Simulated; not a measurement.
{"formula": "LaIrB", "space_group": "Cmce", "property": "orbital make-up of the electronic states", "method": {"name": "r²SCAN, with Löwdin's projections of the states", "program": "our DFT code", "known_error": "In our tests on 61 crystals, our DFT code and VASP agreed within 0.05 eV on a centre and 1 point on a share nine times in ten, but another choice of orbitals often changes a share by 10 to 60% of itself, and typically moves a centre by 0.1 eV, or by 0.3 for an early metal's d and 0.7 for a metal's p."}, "notes": ["Our DFT code projects the states on free atoms' orbitals, made orthogonal by Löwdin's method, and our own script averages over energy, so counts and shares are approximate.", "A shell's centre is the mean energy of the middle 80% of its filled states, over all its element's atoms, and its marks are the means around their 10% and 90% points. Its count includes its share of the bonds, so a formally empty shell has one too.", "Energies are from the Fermi level, and states are counted down to −12 eV, or −17 for La 5d and B 2p. A shell may have gaps between its marks, so its centre is a mean and needn't be a level. Weight in a distant band can pull a mark far out, and the centre too.", "Densities of states are of both spins, and are converged to about 5%, except beside narrow peaks and in dips. Those at the Fermi level are averaged over about 0.1 eV, so beside a steep edge they take in its tail.", "The rest of the states lies in shells that aren't named, such as most elements' outer s, or in no orbital, as between the atoms. Most metals' empty p shells aren't projected on, so their neighbours' counts and shares take in part of that weight.", "The d shell of La is wide enough to take in part of the neighbours' states, so its weight in the filled states and at the Fermi level can be too high.", "The f shell of La is empty in the free atom, so its count is mixed in from other states, and its weight in the filled states and at the Fermi level depends much on the projection.", "These states are calculated without spin–orbit coupling, which would split Ir 5d."], "structure": {"cell": {"a": 9.059, "b": 7.127, "c": 7.095}, "sites": [["La", "8d", 0.1806, 0, 0], ["Ir", "8f", 0, 0.1351, 0.3614], ["B", "8f", 0, 0.1617, 0.6583]], "relaxed_in": "r²SCAN", "starting_structure": "a guess, made by putting other elements into another crystal's structure, and relaxing or resizing it with learned potentials"}, "values": {"filled_shells": {"La 5d": {"electrons_per_atom": 2.0, "centre_eV": -2.63, "lower_mark_eV": -6.6, "upper_mark_eV": -0.3}, "La 4f": {"electrons_per_atom": 0.2, "centre_eV": -2.08, "lower_mark_eV": -4.9, "upper_mark_eV": -0.3}, "Ir 5d": {"electrons_per_atom": 7.8, "centre_eV": -3.28, "lower_mark_eV": -5.9, "upper_mark_eV": -1.8}, "B 2p": {"electrons_per_atom": 2.4, "centre_eV": -3.39, "lower_mark_eV": -5.6, "upper_mark_eV": -0.7}}, "states_at_the_fermi_level_per_eV_per_atom": 0.45, "mean_states_per_eV_per_atom_in_ranges_from_the_fermi_level": {"−1.5 to 0 eV": 0.45, "−0.3 to 0 eV": 0.47, "0 to 0.3 eV": 0.64, "0 to 1.5 eV": 0.6}, "shares_at_the_fermi_level_percent": {"La 5d": 46, "Ir 5d": 19, "B 2p": 18, "La 4f": 6, "the rest": 11}, "states_at_the_fermi_level_per_eV_per_atom_of_its_element": {"La 5d": 0.63, "La 4f": 0.08, "Ir 5d": 0.25, "B 2p": 0.25}}, "ground_state": {"method": "r²SCAN", "program": "our DFT code", "energy_above_hull_meV_per_atom": 25, "magnetic_order": "none"}, "notes_on_the_results": {"notes": ["Within 1.5 eV of the Fermi level the density of states, per eV and atom and averaged over about 0.1 eV, is highest (0.94) at the upper end of that range. Within 1.5 eV of the Fermi level it is lowest (0.29) at −0.75 eV."]}, "run_times": {"this_property": ["Our DFT code, r²SCAN single point with density of states (12 atoms, 245 k-points, 1,440-point k-mesh for the density of states): 33 s on 16 vCPUs (AMD EPYC)."]}}